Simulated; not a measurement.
{"material": "I-42m Ag₂ZnSnS₄(103) on P4/nbm BaAl₂Te₄(100)", "family": "junctions of semiconductors and insulators", "design": {"substrate": "BaAl2Te4", "film": "Ag2ZnSnS4", "fit": 1}, "method": "One abrupt interface between two stoichiometric slabs in vacuum, at 0 K, with the film strained to the substrate. Indices are on the axes of each space group's standard setting. Each crystal was relaxed beforehand in r²SCAN+rVV10 in VASP. The learned potential PET-MAD ranked its faces and endings, and with D3 chose the arrangement, and but for magnetic metals and some other magnets set the film's thinning and inner displacements and each slab's far face, which DFT holds as they are. r²SCAN+rVV10 in our DFT code (PAW, 480 eV, dipole correction) relaxed up to 6 Å on each side of the interface, and the same atoms of each slab alone, for up to three pairs of endings. The values are those of the pair with the highest work of separation less the cost of its two cuts, which is the potential's less what the bare slabs gain in DFT. Band edges are those of the unstrained bulk crystals in HSE06, plus any spin–orbit shift from r²SCAN in VASP, lined up by the atoms' potentials in each slab's middle, and followed to the interface along any field there.", "check_against_measurements": {"summary": "The valence offsets were compared with published measurements on 103 pairs, whatever face was measured, and the conduction offsets on 40, many of them derived from measured gaps. They were 0.91 and 0.93 eV off (root mean square). Half of the valence offsets were within 0.38 eV, but 19 missed by over 1 eV, and the worst by 3.9 eV. Sorted afterwards, those with a face that is said to be made neutral by a partly filled plane, or with a warning of a field, did no better than predicting no change, and those with a gap of over 6 eV were about 1.2 eV off. The work and the dipole are unchecked. About a fifth of the library was added after this comparison: most of its magnets, ordered alloys and semimetals, every crystal of over 24 atoms, and those with Pr, Nd or a noble gas.", "properties": {"valence offset": {"bar": "missed, with a mean error in a change of 0.92 eV, against a bar of 0.35 and 1.76 for predicting no change", "least_change_taken_as_resolved": "0.95 eV"}, "conduction offset": {"bar": "missed, with a mean error in a change of 0.70 eV, against a bar of 0.35 and 1.42 for predicting no change", "least_change_taken_as_resolved": "0.95 eV"}}}, "known_limit": "Our DFT code often warns that a k-mesh, which is shifted off Γ, lacks the crystal's symmetry. For 107 bulk crystals with that warning, the HSE06 gaps were within 0.1 eV of VASP's. Its effect on the slabs is untested.", "warnings": ["Nothing tests how far the two crystals would react in time, or whether this interface could be grown. Other faces, endings or oxygen contents can give very different values."], "substrate": {"formula": "BaAl2Te4", "space_group": "P4/nbm", "lattice_lengths_A": [8.543, 8.543, 6.718], "face": "(100)", "cells_in_the_ending": 1, "outer_planes_before_relaxing": "Te₂, BaAl₂ at 1.4 Å, Te₂ at 2.9 Å", "on_the_relaxed_bare_face": "each element's outermost atom lies at a depth of 0.0 Å for Te, 1.4 Å for Al and 1.6 Å for Ba", "hse06_gap_eV": 2.01, "r2scan_rvv10_gap_without_spin_orbit_coupling_eV": 1.94, "spin_orbit_coupling_included": true, "bare_ionisation_energy_eV": 5.72, "bare_electron_affinity_eV": 3.71}, "film": {"formula": "Ag2ZnSnS4", "space_group": "I-42m", "lattice_lengths_A": [5.451, 5.451, 12.152], "face": "(103)", "cells_in_the_ending": 1, "outer_planes_before_relaxing": "SnS, S at 0.6 Å, Ag at 1.1 Å, S at 1.6 Å", "on_the_relaxed_bare_face": "each element's outermost atom lies at a depth of 0.0 Å for S, 0.9 Å for Sn, 1.5 Å for Ag and 1.8 Å for Zn", "note": "The lattice lengths are the unstrained crystal's, and the bare levels the strained film's.", "hse06_gap_eV": 1.32, "r2scan_rvv10_gap_without_spin_orbit_coupling_eV": 0.64, "spin_orbit_coupling_included": true, "bare_ionisation_energy_eV": 6.19, "bare_electron_affinity_eV": 4.87}, "fit": "2 cells of Ag₂ZnSnS₄(103) on 2 of BaAl₂Te₄(100), with [010] along [01-1], in 114.8 Å² and 182 atoms; the film is strained by +3.8% and −0.4% in the plane and −1.5% along its normal", "values": {"valence_offset_eV": 0.38, "conduction_offset_eV": -0.3, "work_of_separation_J_per_m2": 0.48, "shortest_distance_across_A": 2.84, "interface_dipole_eV": 0.86, "alignment": "straddling (type I), with the lower conduction edge in Ag₂ZnSnS₄ and the higher valence edge in Ag₂ZnSnS₄"}, "standard_errors": {"work_of_separation_J_per_m2": 0.01, "valence_offset_eV": 0.14, "conduction_offset_eV": 0.14, "interface_dipole_eV": 0.19, "shortest_distance_across_A": 0.07}, "definitions": {"valence_offset_eV": "The film's valence edge less the substrate's.", "conduction_offset_eV": "The film's conduction edge less the substrate's.", "work_of_separation_J_per_m2": "The energy to part the interface into two relaxed slabs, with the film still strained.", "shortest_distance_across_A": "The shortest distance between an atom of the substrate and one of the film.", "interface_dipole_eV": "How far joining raises the film's levels against the substrate's, from where a common vacuum level puts them.", "standard_errors": "Rough allowances for tied endings, a field in a slab, charge in r²SCAN's bands or a semimetal's gap on the k-mesh. They aren't statistical, and leave out the method's own error."}, "search": ["the learned potential PET-MAD, with D3's dispersion, relaxed 32 placings of 2 pairs of endings, and has a work of separation of 0.46 J/m² for this one", "BaAl₂Te₄ ends, before relaxing and in one cell of its face, in Te₂, BaAl₂ at 1.4 Å, Te₂ at 2.9 Å", "Ag₂ZnSnS₄ ends, before relaxing and in one cell of its face, in SnS, S at 0.6 Å, Ag at 1.1 Å, S at 1.6 Å"], "other_endings": ["in the same DFT with Ag₂ZnSnS₄ ending in Ag, S at 0.5 Å, Zn at 0.8 Å, S at 1.1 Å, which ranks 0.02 J/m² behind: valence offset +0.10 eV, conduction offset −0.58 eV, dipole +0.47 eV and work of separation 0.46 J/m², with a bare ionisation energy of 6.09 eV for Ag₂ZnSnS₄ and Ag–Te nearest across (its joined cell's furthest atom, of Ag, moved 0.85 Å; less sure, for a rearranged bare slab)", "another pair of endings ties with the first, in this ranking or in the potential's alone, so its values could have come first"], "bonding": "shortest distance across 2.84 Å (Sn–Te, the film's atom first); contacts within 1.17 times their covalent radii and 0.7 Å of both atoms' shortest: Sn–Te 1.7 per nm² at 2.84–2.86 Å, Ag–Te 0.9 per nm² at 3.05 Å, S–Ba 1.7 per nm² at 3.21–3.73 Å", "structure": {"cell_A": [[6.718, 8.543, 0.0], [-6.718, 8.543, 0.0], [0.0, 0.0, 56.0]], "symbols": "Te Te Ba Al Al Te Te Te Te Ba Al Al Te Te Te Te Ba Al Al Te Te Te Te Ba Al Al Te Te Te Te Ba Al Al Te Te Te Te Ba Al Al Te Te Te Te Ba Al Al Te Te Te Te Ba Al Al Te Te Te Te Ba Al Al Te Te Te Te Ba Al Al Te Te Ag S Zn S Ag S Sn S Ag S Zn S Ag S Sn S Ag S Zn S Ag S Sn S Ag S Zn S Ag S Sn S Ag S Zn S Ag S Sn S Ag S Zn S Ag S Sn S Ag S Zn S Ag S Sn S Ag S Zn S Ag S Sn S Ag S Zn S Ag S Sn S Ag S Zn S Ag S Sn S Ag S Zn S Ag S Sn S Ag S Zn S Ag S Sn S Ag S Zn S Ag S Sn S Ag S Zn S Ag S Sn S", "substrate_atoms": 70, "positions_from_the_learned_potential_A": [[-1.68, 14.3, 6.53], [1.68, 2.79, 6.53], [6.72, 8.54, 8.14], [-0.0, 4.27, 7.89], [3.36, 4.28, 7.92], [1.68, 5.7, 9.38], [-1.68, 11.39, 9.38], [5.03, 7.1, 10.84], [-5.02, 9.99, 10.85], [0.0, 4.27, 12.27], [0.0, 0.0, 12.27], [-3.36, 8.54, 12.27], [1.69, 7.11, 13.7], [-1.69, 9.98, 13.7], [-1.69, 14.25, 15.1], [1.69, 2.84, 15.1], [0.0, 0.0, 16.54], [0.0, 4.27, 16.54], [3.36, 4.27, 16.54], [1.69, 5.71, 17.98], [-1.69, 11.38, 17.98], [5.03, 7.11, 19.38], [-5.03, 9.98, 19.38], [0.0, 4.27, 20.81], [0.0, 0.0, 20.81], [-3.36, 8.54, 20.81], [1.69, 7.11, 22.24], [-1.68, 9.96, 22.25], [-1.63, 14.28, 23.69], [1.6, 2.86, 23.6], [0.04, 0.13, 25.23], [0.02, 4.34, 25.13], [3.23, 4.4, 24.92], [1.74, 5.83, 26.42], [-2.04, 10.98, 26.08], [-1.68, 5.76, 6.53], [1.68, 11.33, 6.53], [-0.0, 8.54, 8.14], [-0.0, 12.82, 7.89], [-3.36, 4.28, 7.92], [1.68, 14.25, 9.38], [-1.68, 2.84, 9.38], [-1.69, 7.1, 10.84], [1.69, 9.99, 10.85], [0.0, 12.81, 12.27], [0.0, 8.54, 12.27], [3.36, 8.54, 12.27], [-5.03, 7.11, 13.7], [5.03, 9.98, 13.7], [-1.69, 5.71, 15.1], [1.69, 11.38, 15.1], [0.0, 8.54, 16.54], [0.0, 12.81, 16.54], [3.36, 12.81, 16.54], [1.69, 14.25, 17.98], [-1.69, 2.84, 17.98], [-1.69, 7.11, 19.38], [1.69, 9.98, 19.38], [0.0, 12.81, 20.81], [0.0, 8.54, 20.81], [3.36, 8.54, 20.81], [-5.04, 7.14, 22.27], [5.03, 9.96, 22.27], [-1.68, 5.67, 23.59], [1.68, 11.28, 23.76], [-0.04, 8.39, 25.13], [-0.15, 12.64, 25.11], [-3.22, 4.15, 25.05], [1.72, 14.27, 26.14], [-1.6, 2.95, 26.7], [0.12, 3.93, 48.9], [-0.19, 6.18, 49.47], [0.99, 10.64, 48.61], [-0.08, 12.48, 49.14], [-1.94, 12.1, 47.76], [-0.04, 1.97, 47.64], [0.94, 6.76, 47.38], [-3.26, 4.77, 47.14], [-2.58, 8.94, 46.9], [-3.43, 11.4, 46.04], [0.96, 3.15, 45.82], [0.23, 5.37, 45.49], [-2.25, 5.71, 45.01], [0.2, 12.31, 44.5], [-2.22, 12.45, 44.2], [0.4, 1.94, 43.9], [1.26, 6.47, 43.41], [-3.12, 4.51, 42.93], [-2.1, 8.93, 42.61], [-2.85, 11.14, 42.26], [1.39, 2.95, 41.79], [0.45, 5.28, 41.3], [-1.97, 5.43, 41.0], [0.64, 12.0, 40.69], [-1.85, 12.26, 40.2], [0.49, 1.75, 39.73], [1.51, 6.18, 39.4], [-2.6, 4.12, 39.06], [-1.72, 8.74, 38.58], [-2.66, 11.07, 38.1], [1.64, 2.68, 37.8], [0.89, 4.97, 37.49], [-1.61, 5.24, 37.0], [0.73, 11.82, 36.52], [-1.61, 11.97, 36.2], [4.36, 5.64, 35.86], [1.88, 5.99, 35.38], [-2.41, 4.05, 34.89], [-1.48, 8.47, 34.59], [-2.22, 10.77, 34.29], [-4.72, 11.03, 33.8], [0.98, 4.79, 33.32], [-1.36, 4.95, 32.98], [1.32, 11.42, 32.61], [-1.15, 11.77, 32.17], [-2.1, 14.09, 31.73], [2.2, 5.6, 31.38], [-2.0, 3.74, 31.06], [-1.07, 7.98, 30.33], [-2.16, 10.39, 30.25], [-4.5, 10.66, 29.81], [1.61, 4.31, 29.45], [-0.9, 4.79, 29.0], [1.29, 11.04, 28.22], [-0.99, 11.7, 28.61], [-1.52, 13.95, 28.06], [3.48, 8.2, 48.9], [3.16, 10.45, 49.47], [-2.37, 6.37, 48.61], [-3.44, 8.2, 49.14], [-5.3, 7.83, 47.76], [3.32, 6.24, 47.64], [4.29, 11.03, 47.38], [0.1, 9.04, 47.14], [0.78, 13.21, 46.9], [-0.07, 15.67, 46.04], [4.32, 7.42, 45.82], [3.59, 9.64, 45.49], [1.11, 9.98, 45.01], [-3.16, 8.03, 44.5], [-5.58, 8.18, 44.2], [3.75, 6.21, 43.9], [4.62, 10.74, 43.41], [0.24, 8.78, 42.93], [1.26, 13.21, 42.61], [0.51, 15.41, 42.26], [4.75, 7.22, 41.79], [3.81, 9.55, 41.3], [1.39, 9.7, 41.0], [-2.72, 7.73, 40.69], [-5.21, 7.99, 40.2], [3.85, 6.03, 39.73], [4.86, 10.45, 39.4], [0.76, 8.39, 39.06], [1.63, 13.01, 38.58], [0.7, 15.35, 38.1], [5.0, 6.95, 37.8], [4.25, 9.25, 37.49], [1.75, 9.51, 37.0], [-2.62, 7.55, 36.52], [-4.96, 7.7, 36.2], [1.0, 1.37, 35.86], [5.24, 10.26, 35.38], [0.95, 8.32, 34.89], [1.88, 12.74, 34.59], [1.14, 15.04, 34.29], [-1.36, 15.3, 33.8], [4.34, 9.07, 33.32], [1.99, 9.18, 32.98], [-2.03, 7.17, 32.62], [-4.49, 7.55, 32.25], [-5.53, 9.79, 31.73], [5.5, 10.0, 31.4], [1.38, 7.89, 31.1], [2.24, 12.22, 30.27], [1.4, 14.72, 30.26], [-0.98, 15.14, 29.92], [5.04, 8.76, 29.39], [2.57, 9.31, 29.42], [-1.77, 7.01, 28.11], [-4.15, 7.2, 28.41], [-4.94, 9.39, 27.85]], "relaxed_positions_A": [[-1.68, 14.3, 6.53], [1.68, 2.79, 6.53], [6.72, 8.54, 8.14], [-0.0, 4.27, 7.89], [3.36, 4.28, 7.92], [1.68, 5.7, 9.38], [-1.68, 11.39, 9.38], [5.03, 7.1, 10.84], [-5.02, 9.99, 10.85], [0.0, 4.27, 12.27], [0.0, 0.0, 12.27], [-3.36, 8.54, 12.27], [1.69, 7.11, 13.7], [-1.69, 9.98, 13.7], [-1.69, 14.25, 15.1], [1.69, 2.84, 15.1], [0.0, 0.0, 16.54], [0.0, 4.27, 16.54], [3.36, 4.27, 16.54], [1.69, 5.71, 17.98], [-1.69, 11.38, 17.98], [5.03, 7.11, 19.38], [-5.03, 9.98, 19.38], [0.0, 4.27, 20.81], [0.0, 0.0, 20.81], [-3.36, 8.54, 20.81], [1.69, 7.11, 22.24], [-1.68, 9.97, 22.25], [-1.62, 14.27, 23.69], [1.6, 2.85, 23.61], [-0.0, 0.14, 25.28], [0.01, 4.35, 25.13], [3.23, 4.4, 24.93], [1.74, 5.82, 26.43], [-2.03, 10.98, 26.08], [-1.68, 5.76, 6.53], [1.68, 11.33, 6.53], [-0.0, 8.54, 8.14], [-0.0, 12.82, 7.89], [-3.36, 4.28, 7.92], [1.68, 14.25, 9.38], [-1.68, 2.84, 9.38], [-1.69, 7.1, 10.84], [1.69, 9.99, 10.85], [0.0, 12.81, 12.27], [0.0, 8.54, 12.27], [3.36, 8.54, 12.27], [-5.03, 7.11, 13.7], [5.03, 9.98, 13.7], [-1.69, 5.71, 15.1], [1.69, 11.38, 15.1], [0.0, 8.54, 16.54], [0.0, 12.81, 16.54], [3.36, 12.81, 16.54], [1.69, 14.25, 17.98], [-1.69, 2.84, 17.98], [-1.69, 7.11, 19.38], [1.69, 9.98, 19.38], [0.0, 12.81, 20.81], [0.0, 8.54, 20.81], [3.36, 8.54, 20.81], [-5.04, 7.15, 22.27], [5.02, 9.96, 22.26], [-1.68, 5.69, 23.59], [1.68, 11.29, 23.75], [-0.02, 8.4, 25.15], [-0.13, 12.64, 25.13], [-3.23, 4.16, 25.05], [1.71, 14.29, 26.14], [-1.61, 2.97, 26.7], [0.11, 3.93, 48.89], [-0.2, 6.18, 49.46], [0.98, 10.64, 48.6], [-0.09, 12.48, 49.13], [-1.95, 12.1, 47.75], [-0.04, 1.97, 47.63], [0.93, 6.76, 47.37], [-3.26, 4.77, 47.13], [-2.59, 8.94, 46.89], [-3.43, 11.4, 46.03], [0.95, 3.15, 45.81], [0.23, 5.37, 45.48], [-2.26, 5.71, 45.0], [0.2, 12.31, 44.49], [-2.22, 12.45, 44.19], [0.39, 1.94, 43.89], [1.25, 6.47, 43.4], [-3.13, 4.51, 42.92], [-2.11, 8.93, 42.6], [-2.86, 11.14, 42.25], [1.38, 2.95, 41.78], [0.44, 5.28, 41.29], [-1.98, 5.43, 40.99], [0.64, 12.0, 40.68], [-1.86, 12.26, 40.19], [0.48, 1.76, 39.72], [1.5, 6.18, 39.39], [-2.61, 4.12, 39.05], [-1.73, 8.74, 38.57], [-2.67, 11.07, 38.09], [1.63, 2.68, 37.79], [0.88, 4.98, 37.48], [-1.61, 5.24, 36.99], [0.73, 11.82, 36.51], [-1.61, 11.97, 36.19], [4.36, 5.64, 35.85], [1.88, 5.99, 35.37], [-2.42, 4.05, 34.88], [-1.48, 8.47, 34.58], [-2.23, 10.77, 34.28], [-4.72, 11.03, 33.79], [0.98, 4.79, 33.31], [-1.37, 4.95, 32.97], [1.32, 11.43, 32.59], [-1.14, 11.75, 32.17], [-2.11, 14.07, 31.73], [2.19, 5.61, 31.38], [-2.0, 3.74, 31.05], [-1.05, 7.96, 30.33], [-2.17, 10.38, 30.25], [-4.51, 10.66, 29.82], [1.61, 4.32, 29.45], [-0.88, 4.81, 29.02], [1.28, 11.01, 28.19], [-0.99, 11.69, 28.63], [-1.51, 13.95, 28.06], [3.47, 8.2, 48.89], [3.16, 10.45, 49.46], [-2.38, 6.37, 48.6], [-3.45, 8.2, 49.13], [-5.31, 7.83, 47.75], [3.32, 6.24, 47.63], [4.29, 11.03, 47.37], [0.1, 9.04, 47.13], [0.77, 13.21, 46.89], [-0.07, 15.67, 46.03], [4.31, 7.42, 45.81], [3.59, 9.64, 45.48], [1.1, 9.98, 45.0], [-3.16, 8.03, 44.49], [-5.58, 8.18, 44.19], [3.75, 6.21, 43.89], [4.61, 10.74, 43.4], [0.23, 8.78, 42.92], [1.25, 13.21, 42.6], [0.5, 15.41, 42.25], [4.74, 7.22, 41.78], [3.8, 9.55, 41.29], [1.38, 9.7, 40.99], [-2.72, 7.73, 40.68], [-5.22, 7.99, 40.19], [3.84, 6.03, 39.72], [4.86, 10.45, 39.39], [0.75, 8.39, 39.05], [1.63, 13.01, 38.57], [0.69, 15.35, 38.09], [4.99, 6.95, 37.79], [4.24, 9.25, 37.48], [1.75, 9.51, 36.99], [-2.63, 7.55, 36.51], [-4.97, 7.7, 36.19], [1.0, 1.37, 35.85], [5.23, 10.26, 35.37], [0.94, 8.32, 34.88], [1.88, 12.74, 34.58], [1.13, 15.04, 34.28], [-1.36, 15.3, 33.79], [4.33, 9.07, 33.31], [1.98, 9.19, 32.98], [-2.03, 7.18, 32.6], [-4.48, 7.53, 32.25], [-5.54, 9.78, 31.73], [5.5, 10.0, 31.39], [1.4, 7.9, 31.08], [2.25, 12.2, 30.23], [1.39, 14.69, 30.27], [-1.01, 15.14, 29.93], [5.05, 8.76, 29.38], [2.61, 9.33, 29.4], [-1.78, 6.99, 28.12], [-4.15, 7.19, 28.46], [-4.93, 9.38, 27.85]], "largest_force_eV_per_A": 0.032}, "run_times": ["structure search with the learned potential PET-MAD and D3 (182 atoms): 492 s on 16 vCPUs (AMD EPYC).", "r²SCAN+rVV10 potentials and edges of a bulk crystal in our DFT code, 2 runs (8 to 14 atoms): 5 to 7 s each on 16 vCPUs (AMD EPYC).", "HSE06 band edges of a bulk crystal in our DFT code, 2 runs (8 to 14 atoms): 12 to 13 s each on 16 vCPUs (AMD EPYC, Intel Xeon).", "r²SCAN+rVV10 relaxation of a slab in our DFT code, 5 runs (70 to 182 atoms): 57 to 467 s each on 16 vCPUs (AMD EPYC).", "r²SCAN+rVV10 single point of a slab in our DFT code, 5 runs (70 to 182 atoms): 53 to 191 s each on 16 vCPUs (AMD EPYC)."]}